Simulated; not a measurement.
{"material": "Im-3m Mo(100) on C2/m Al₂O₃(100)", "family": "metals on semiconductors and insulators", "design": {"substrate": "Al2O3 C2/m", "film": "Mo", "fit": 1}, "method": "One abrupt interface between two stoichiometric slabs in vacuum, at 0 K, with the film strained to the substrate. Each crystal was relaxed beforehand in r²SCAN+rVV10 in VASP. The learned potential PET-MAD ranked its faces and endings, and with D3 chose the arrangement, and but for a ferromagnet set the film's thinning and inner displacements and each slab's far face, which DFT holds as they are. r²SCAN+rVV10 in our DFT code (PAW, 480 eV, dipole correction) relaxed up to 6 Å on each side of the interface, and the same atoms of each slab alone, for up to three pairs of endings. The values are those of the pair with the highest work of separation less what its two cuts cost in the potential. Band edges are those of the unstrained bulk crystals in HSE06, plus any spin–orbit shift from r²SCAN in VASP, lined up by the atoms' potentials in each slab's middle, and followed to the interface along any field there.", "check_against_measurements": {"summary": "The barriers were compared with published measurements on 249 pairs, whatever face was measured and with a pair's two barriers related by its measured gap, and were 0.45 eV off for electrons and 0.53 for holes (root mean square), with the largest misses on wide gaps. Their differences between two substrates under one metal beat predicting none, though for electrons only narrowly without the gaps of over 5 eV, but those between two metals on one substrate didn't: they were 0.44 eV off against 0.38, though 70% of those measured at 0.2 eV or more had the right sign. The works were compared with those of 62 pairs, mostly from liquid drops on ceramics or glass and then raised by 28% (the median by which the solid metals' calculated surface energies exceed their liquids' measured surface tensions), and were 0.76 J/m² too high on average, most of all on nitrides, SiC and diamond, and their differences were worse than predicting none (1.04 against 0.54 J/m²). The dipole is unchecked. Where two metals' barriers were calculated to differ by 0.65 eV or more, the measured difference was typically a third of that, so a ranking of metals is the calculation's, and may not hold in real contacts. The 25 electron barriers that were calculated at 0.6 eV or less, with 1.5 eV or more for holes, were 0.5 eV too low on average. About a fifth of the library was added after this comparison: most of its magnets, ordered alloys and semimetals, every crystal of over 24 atoms, and those with Pr, Nd or a noble gas. Eleven electron barriers with those metals, seven of them Cr's, were then 0.77 eV off, or 0.43 without Cr on BN, which was 2.2 eV too low. Three more were stopped unfinished.", "properties": {"electron barrier": {"bar": "missed, with an error in a change of substrate of 0.63 eV, against a bar of 0.40 and 1.31 for predicting no change", "least_change_taken_as_resolved": "0.65 eV"}, "hole barrier": {"bar": "missed, with an error in a change of substrate of 0.80 eV, against a bar of 0.40 and 1.71 for predicting no change", "least_change_taken_as_resolved": "0.8 eV"}}, "failed": {"a barrier's change between two metals on one substrate": "an error of 0.44 eV, against a bar of 0.40 and 0.38 for predicting no change", "work of separation": "an error in a change of 1.04 J/m², against a bar of 0.45 and 0.54 for predicting no change"}}, "known_limit": "Against measurements of liquid metals on crystals with a gap, this method's works of separation did worse than predicting no change. They are those of ideal, clean faces, and can be many times the measured ones, above all on diamond, SiC and nitrides. Our DFT code often warns that a k-mesh, which is shifted off Γ, lacks the crystal's symmetry. For 107 bulk crystals with that warning, the HSE06 gaps were within 0.1 eV of VASP's. Its effect on the slabs is untested.", "warnings": ["Nothing tests whether the two crystals would react, or whether this interface could be grown. Other faces, endings or oxygen contents can give very different values."], "substrate": {"formula": "Al2O3", "space_group": "C2/m", "lattice_lengths_A": [11.754, 2.903, 5.61], "face": "(100)", "cells_in_the_ending": 1, "outer_planes_before_relaxing": "AlO₂, Al at 0.9 Å, O₂ at 2.0 Å", "hse06_gap_eV": 6.64, "spin_orbit_coupling_included": false, "bare_ionisation_energy_eV": 7.93, "bare_electron_affinity_eV": 1.3}, "film": {"formula": "Mo", "space_group": "Im-3m", "lattice_lengths_A": [3.149, 3.149, 3.149], "face": "(100)", "cells_in_the_ending": 1, "outer_planes_before_relaxing": "Mo, Mo at 1.6 Å", "bare_work_function_eV": 3.85}, "fit": "8 cells of Mo(100) on 5 of Al₂O₃(100), with [001] along [011], in 81.4 Å² and 264 atoms; the film is strained by +3.1% and −0.4% in the plane and −0.7% along its normal", "values": {"electron_barrier_eV": 1.72, "hole_barrier_eV": 4.91, "work_of_separation_J_per_m2": 1.23, "shortest_distance_across_A": 2.3, "interface_dipole_eV": 0.83}, "standard_errors": {}, "definitions": {"electron_barrier_eV": "The substrate's conduction edge less the Fermi level.", "hole_barrier_eV": "The Fermi level less the substrate's valence edge.", "work_of_separation_J_per_m2": "The energy to part the interface into two relaxed slabs, with the film still strained.", "shortest_distance_across_A": "The shortest distance between an atom of the substrate and one of the film.", "interface_dipole_eV": "How far joining raises the film's levels against the substrate's, from where a common vacuum level puts them."}, "search": ["the learned potential PET-MAD, with D3's dispersion, relaxed 32 placings, and has a work of separation of 1.19 J/m² for this one", "Al₂O₃ ends, before relaxing and in one cell of its face, in AlO₂, Al at 0.9 Å, O₂ at 2.0 Å"], "other_endings": [], "bonding": "shortest distance across 2.30 Å (Mo–O, the film's atom first); contacts within 1.17 times their covalent radii and 0.7 Å of both atoms' shortest: Mo–O 9.8 per nm² at 2.30–2.37 Å, Mo–Al 4.9 per nm² at 2.75–2.78 Å", "structure": {"cell_A": [[2.903, 5.61, 0.0], [-11.611, 5.61, 0.0], [0.0, 0.0, 48.0]], "symbols": "O O Al Al O O Al Al O O O O Al Al O O Al Al O O O O Al Al O O Al Al O O O O Al Al O O Al Al O O O O Al Al O O Al Al O O O O Al Al O O Al Al O O O O Al Al O O Al Al O O O O Al Al O O Al Al O O O O Al Al O O Al Al O O O O Al Al O O Al Al O O O O Al Al O O Al Al O O O O Al Al O O Al Al O O O O Al Al O O Al Al O O O O Al Al O O Al Al O O O O Al Al O O Al Al O O O O Al Al O O Al Al O O O O Al Al O O Al Al O O O O Al Al O O Al Al O O O O Al Al O O Al Al O O O O Al Al O O Al Al O O Mo Mo Mo Mo Mo Mo Mo Mo Mo Mo Mo Mo Mo Mo Mo Mo Mo Mo Mo Mo Mo Mo Mo Mo Mo Mo Mo Mo Mo Mo Mo Mo Mo Mo Mo Mo Mo Mo Mo Mo Mo Mo Mo Mo Mo Mo Mo Mo Mo Mo Mo Mo Mo Mo Mo Mo Mo Mo Mo Mo Mo Mo Mo Mo", "substrate_atoms": 200, "positions_from_the_learned_potential_A": [[-7.26, 6.75, 7.06], [-7.26, 9.92, 7.09], [-8.71, 11.14, 7.32], [-7.26, 8.33, 7.9], [-8.71, 8.31, 8.92], [-8.71, 11.17, 9.14], [-10.16, 5.52, 10.11], [-8.71, 8.41, 10.8], [-7.26, 9.57, 10.89], [-7.26, 7.06, 11.0], [-8.71, 8.25, 12.74], [-5.81, 5.72, 12.87], [-7.26, 6.89, 12.91], [-8.71, 9.77, 13.68], [-7.26, 9.72, 14.66], [-7.26, 7.02, 14.77], [-8.71, 6.97, 15.75], [-7.26, 9.84, 16.52], [-8.71, 11.02, 16.56], [-5.81, 8.49, 16.69], [-7.26, 9.67, 18.45], [-7.26, 7.14, 18.57], [-8.71, 8.32, 18.62], [-10.16, 5.59, 19.38], [-8.71, 11.15, 20.37], [-8.71, 8.44, 20.47], [-7.26, 8.39, 21.46], [-8.71, 5.66, 22.22], [-7.26, 6.84, 22.27], [-7.26, 9.92, 22.39], [-8.72, 11.09, 24.18], [-5.81, 8.58, 24.26], [-7.26, 9.76, 24.29], [-8.71, 7.01, 25.09], [-7.23, 6.95, 26.04], [-7.24, 9.87, 26.18], [-8.7, 4.21, 27.15], [-7.24, 7.05, 27.89], [-5.83, 8.29, 28.04], [-5.78, 5.71, 28.07], [-4.35, 6.75, 7.06], [-7.26, 4.31, 7.09], [-8.71, 5.53, 7.32], [-4.35, 8.33, 7.9], [-5.81, 8.31, 8.92], [-8.71, 5.56, 9.14], [-7.26, 5.52, 10.11], [-5.8, 8.41, 10.8], [-7.26, 3.97, 10.89], [-4.35, 7.06, 11.0], [-5.81, 8.25, 12.74], [-2.9, 5.72, 12.87], [-4.35, 6.89, 12.91], [-5.81, 9.77, 13.68], [-7.26, 4.11, 14.66], [-4.35, 7.02, 14.77], [-5.81, 6.97, 15.75], [-7.26, 4.23, 16.52], [-8.71, 5.41, 16.56], [-5.81, 2.88, 16.69], [-7.26, 4.06, 18.45], [-4.35, 7.14, 18.57], [-5.81, 8.32, 18.62], [-7.26, 5.59, 19.38], [-8.71, 5.54, 20.37], [-5.81, 8.44, 20.47], [-4.35, 8.39, 21.46], [-5.81, 5.66, 22.22], [-4.35, 6.84, 22.27], [-7.26, 4.31, 22.39], [-8.71, 5.49, 24.16], [-5.81, 2.95, 24.28], [-7.26, 4.13, 24.28], [-5.8, 7.01, 25.02], [-4.38, 7.0, 26.03], [-7.26, 4.23, 26.18], [-5.81, 4.2, 27.15], [-4.37, 6.96, 27.88], [-2.96, 8.27, 28.04], [-2.91, 5.8, 27.89], [-1.45, 6.75, 7.06], [-4.35, 4.31, 7.09], [-5.81, 5.53, 7.32], [-4.35, 2.72, 7.9], [-2.9, 8.31, 8.92], [-5.8, 5.56, 9.14], [-4.35, 5.52, 10.11], [-2.9, 8.41, 10.8], [-4.35, 3.97, 10.89], [-1.45, 7.06, 11.0], [-2.9, 8.25, 12.74], [-0.0, 5.72, 12.87], [-1.45, 6.89, 12.91], [-5.81, 4.16, 13.68], [-4.35, 4.11, 14.66], [-1.45, 7.02, 14.77], [-2.9, 6.97, 15.75], [-4.35, 4.23, 16.52], [-5.81, 5.41, 16.56], [-2.9, 2.88, 16.69], [-4.35, 4.06, 18.45], [-1.45, 7.14, 18.57], [-2.9, 8.32, 18.62], [-4.35, 5.59, 19.38], [-5.81, 5.54, 20.37], [-5.81, 2.83, 20.47], [-4.35, 2.78, 21.46], [-2.9, 5.66, 22.22], [-1.45, 6.84, 22.27], [-4.35, 4.31, 22.39], [-5.8, 5.47, 24.15], [-2.88, 2.96, 24.3], [-4.35, 4.12, 24.29], [-2.9, 7.01, 25.08], [-1.44, 7.03, 26.07], [-4.36, 4.21, 26.18], [-2.89, 4.23, 27.13], [-1.51, 7.05, 27.92], [-2.86, 2.74, 28.1], [-0.05, 5.8, 28.1], [-10.16, 6.75, 7.06], [1.45, 4.31, 7.09], [0.0, 5.53, 7.32], [-10.16, 8.33, 7.9], [0.0, 2.7, 8.92], [0.0, 5.56, 9.14], [1.45, 5.52, 10.11], [0.0, 2.8, 10.8], [1.45, 3.97, 10.89], [-10.16, 7.06, 11.0], [0.0, 2.64, 12.74], [-8.71, 5.72, 12.87], [-10.16, 6.89, 12.91], [0.0, 4.16, 13.68], [1.45, 4.11, 14.66], [-10.16, 7.02, 14.77], [-0.0, 1.36, 15.75], [1.45, 4.23, 16.52], [-0.0, 5.41, 16.56], [-8.71, 8.49, 16.69], [1.45, 4.06, 18.45], [-10.16, 7.14, 18.57], [-0.0, 2.71, 18.62], [1.45, 5.59, 19.38], [-0.0, 5.54, 20.37], [-0.0, 2.83, 20.47], [-10.16, 8.39, 21.46], [0.0, 0.05, 22.22], [-10.16, 6.84, 22.27], [1.45, 4.31, 22.39], [0.0, 5.49, 24.17], [-8.72, 8.58, 24.33], [1.44, 4.14, 24.31], [-0.02, 1.4, 25.1], [-10.18, 6.93, 26.07], [1.41, 4.25, 26.21], [-8.72, 9.79, 27.12], [-10.09, 6.96, 27.92], [-8.7, 8.21, 27.85], [-8.65, 5.74, 28.07], [-1.45, 1.14, 7.06], [-1.45, 4.31, 7.09], [-2.9, 5.53, 7.32], [-1.45, 2.72, 7.9], [-2.9, 2.7, 8.92], [-2.9, 5.56, 9.14], [-1.45, 5.52, 10.11], [-2.9, 2.8, 10.8], [-1.45, 3.97, 10.89], [-1.45, 1.45, 11.0], [-2.9, 2.64, 12.74], [-0.0, 0.11, 12.87], [-1.45, 1.28, 12.91], [-2.9, 4.16, 13.68], [-1.45, 4.11, 14.66], [-1.45, 1.41, 14.77], [0.0, 6.97, 15.75], [-1.45, 4.23, 16.52], [-2.9, 5.41, 16.56], [-0.0, 2.88, 16.69], [-1.45, 4.06, 18.45], [-1.45, 1.53, 18.57], [-2.9, 2.71, 18.62], [-1.45, 5.59, 19.38], [-2.9, 5.54, 20.37], [-2.9, 2.83, 20.47], [-1.45, 2.78, 21.46], [-0.0, 5.66, 22.22], [-1.45, 1.23, 22.27], [-1.45, 4.31, 22.39], [-2.9, 5.47, 24.18], [0.0, 2.95, 24.29], [-1.44, 4.13, 24.31], [-2.88, 1.4, 25.1], [-1.45, 1.38, 26.14], [-1.41, 4.22, 26.21], [-0.0, 4.21, 27.26], [-1.45, 1.4, 28.05], [0.05, 2.6, 28.08], [-0.04, 0.05, 28.12], [-7.25, 4.19, 40.94], [-6.53, 9.1, 39.61], [-7.26, 4.19, 37.97], [-6.53, 9.1, 36.45], [-7.26, 4.19, 34.83], [-6.54, 9.11, 33.34], [-7.25, 4.18, 31.67], [-6.46, 8.9, 30.27], [-4.34, 2.79, 40.94], [-3.62, 7.7, 39.61], [-4.35, 2.79, 37.97], [-3.63, 7.69, 36.45], [-4.35, 2.79, 34.85], [-3.64, 7.7, 33.35], [-4.3, 2.79, 31.68], [-3.41, 7.77, 30.31], [-1.44, 1.39, 40.94], [-0.72, 6.29, 39.61], [-1.45, 1.38, 37.97], [-0.73, 6.29, 36.45], [-1.45, 1.38, 34.83], [-0.73, 6.3, 33.36], [-1.45, 1.38, 31.63], [-0.67, 6.12, 30.34], [-10.15, 5.6, 40.94], [2.18, 4.89, 39.61], [-10.16, 5.59, 37.97], [2.18, 4.89, 36.45], [-10.16, 5.58, 34.85], [2.17, 4.89, 33.35], [-10.21, 5.58, 31.68], [2.3, 4.95, 30.28], [-5.79, 7.0, 40.94], [-7.98, 6.29, 39.61], [-5.8, 6.99, 37.97], [-7.98, 6.29, 36.45], [-5.8, 6.99, 34.84], [-7.97, 6.29, 33.35], [-5.8, 6.99, 31.7], [-8.18, 6.22, 30.31], [-2.89, 5.6, 40.94], [-5.08, 4.89, 39.61], [-2.9, 5.59, 37.97], [-5.08, 4.89, 36.45], [-2.9, 5.59, 34.85], [-5.07, 4.87, 33.34], [-2.9, 5.6, 31.69], [-5.15, 5.09, 30.27], [0.01, 4.19, 40.94], [-2.17, 3.49, 39.61], [0.0, 4.19, 37.97], [-2.18, 3.49, 36.45], [0.0, 4.19, 34.87], [-2.17, 3.49, 33.35], [0.0, 4.19, 31.75], [-2.29, 3.44, 30.28], [-8.7, 8.4, 40.94], [0.73, 2.09, 39.61], [-8.71, 8.4, 37.97], [0.73, 2.08, 36.45], [-8.71, 8.39, 34.85], [0.73, 2.07, 33.36], [-8.7, 8.38, 31.69], [0.67, 2.26, 30.34]], "relaxed_positions_A": [[-7.26, 6.75, 7.06], [-7.26, 9.92, 7.09], [-8.71, 11.14, 7.32], [-7.26, 8.33, 7.9], [-8.71, 8.31, 8.92], [-8.71, 11.17, 9.14], [-10.16, 5.52, 10.11], [-8.71, 8.41, 10.8], [-7.26, 9.57, 10.89], [-7.26, 7.06, 11.0], [-8.71, 8.25, 12.74], [-5.81, 5.72, 12.87], [-7.26, 6.89, 12.91], [-8.71, 9.77, 13.68], [-7.26, 9.72, 14.66], [-7.26, 7.02, 14.77], [-8.71, 6.97, 15.75], [-7.26, 9.84, 16.52], [-8.71, 11.02, 16.56], [-5.81, 8.49, 16.69], [-7.26, 9.67, 18.45], [-7.26, 7.14, 18.57], [-8.71, 8.32, 18.62], [-10.16, 5.59, 19.38], [-8.71, 11.15, 20.37], [-8.71, 8.44, 20.47], [-7.26, 8.39, 21.46], [-8.71, 5.66, 22.22], [-7.26, 6.84, 22.27], [-7.26, 9.92, 22.39], [-8.72, 11.1, 24.16], [-5.81, 8.58, 24.25], [-7.26, 9.75, 24.32], [-8.71, 7.01, 25.11], [-7.23, 6.95, 26.04], [-7.24, 9.88, 26.18], [-8.7, 4.22, 27.17], [-7.24, 7.06, 27.89], [-5.83, 8.29, 28.05], [-5.78, 5.72, 28.07], [-4.35, 6.75, 7.06], [-7.26, 4.31, 7.09], [-8.71, 5.53, 7.32], [-4.35, 8.33, 7.9], [-5.81, 8.31, 8.92], [-8.71, 5.56, 9.14], [-7.26, 5.52, 10.11], [-5.8, 8.41, 10.8], [-7.26, 3.97, 10.89], [-4.35, 7.06, 11.0], [-5.81, 8.25, 12.74], [-2.9, 5.72, 12.87], [-4.35, 6.89, 12.91], [-5.81, 9.77, 13.68], [-7.26, 4.11, 14.66], [-4.35, 7.02, 14.77], [-5.81, 6.97, 15.75], [-7.26, 4.23, 16.52], [-8.71, 5.41, 16.56], [-5.81, 2.88, 16.69], [-7.26, 4.06, 18.45], [-4.35, 7.14, 18.57], [-5.81, 8.32, 18.62], [-7.26, 5.59, 19.38], [-8.71, 5.54, 20.37], [-5.81, 8.44, 20.47], [-4.35, 8.39, 21.46], [-5.81, 5.66, 22.22], [-4.35, 6.84, 22.27], [-7.26, 4.31, 22.39], [-8.71, 5.49, 24.15], [-5.81, 2.94, 24.26], [-7.26, 4.13, 24.31], [-5.81, 7.02, 25.03], [-4.38, 7.01, 26.04], [-7.26, 4.23, 26.18], [-5.81, 4.2, 27.16], [-4.37, 6.96, 27.89], [-2.96, 8.27, 28.06], [-2.92, 5.79, 27.88], [-1.45, 6.75, 7.06], [-4.35, 4.31, 7.09], [-5.81, 5.53, 7.32], [-4.35, 2.72, 7.9], [-2.9, 8.31, 8.92], [-5.8, 5.56, 9.14], [-4.35, 5.52, 10.11], [-2.9, 8.41, 10.8], [-4.35, 3.97, 10.89], [-1.45, 7.06, 11.0], [-2.9, 8.25, 12.74], [0.0, 5.72, 12.87], [-1.45, 6.89, 12.91], [-5.81, 4.16, 13.68], [-4.35, 4.11, 14.66], [-1.45, 7.02, 14.77], [-2.9, 6.97, 15.75], [-4.35, 4.23, 16.52], [-5.81, 5.41, 16.56], [-2.9, 2.88, 16.69], [-4.35, 4.06, 18.45], [-1.45, 7.14, 18.57], [-2.9, 8.32, 18.62], [-4.35, 5.59, 19.38], [-5.81, 5.54, 20.37], [-5.81, 2.83, 20.47], [-4.35, 2.78, 21.46], [-2.9, 5.66, 22.22], [-1.45, 6.84, 22.27], [-4.35, 4.31, 22.39], [-5.8, 5.47, 24.14], [-2.89, 2.95, 24.28], [-4.35, 4.11, 24.31], [-2.9, 7.01, 25.1], [-1.44, 7.03, 26.08], [-4.37, 4.2, 26.17], [-2.9, 4.22, 27.13], [-1.52, 7.03, 27.94], [-2.86, 2.73, 28.09], [-0.04, 5.8, 28.11], [-10.16, 6.75, 7.06], [1.45, 4.31, 7.09], [0.0, 5.53, 7.32], [-10.16, 8.33, 7.9], [0.0, 2.7, 8.92], [0.0, 5.56, 9.14], [1.45, 5.52, 10.11], [0.0, 2.8, 10.8], [1.45, 3.97, 10.89], [-10.16, 7.06, 11.0], [0.0, 2.64, 12.74], [-8.71, 5.72, 12.87], [-10.16, 6.89, 12.91], [0.0, 4.16, 13.68], [1.45, 4.11, 14.66], [-10.16, 7.02, 14.77], [0.0, 1.36, 15.75], [1.45, 4.23, 16.52], [0.0, 5.41, 16.56], [-8.71, 8.49, 16.69], [1.45, 4.06, 18.45], [-10.16, 7.14, 18.57], [0.0, 2.71, 18.62], [1.45, 5.59, 19.38], [0.0, 5.54, 20.37], [0.0, 2.83, 20.47], [-10.16, 8.39, 21.46], [0.0, 0.05, 22.22], [-10.16, 6.84, 22.27], [1.45, 4.31, 22.39], [0.0, 5.49, 24.16], [-8.71, 8.57, 24.31], [1.44, 4.13, 24.33], [-0.01, 1.4, 25.11], [-10.18, 6.94, 26.08], [1.41, 4.26, 26.2], [-8.71, 9.81, 27.13], [-10.09, 6.99, 27.94], [-8.69, 8.23, 27.84], [-8.65, 5.75, 28.08], [-1.45, 1.14, 7.06], [-1.45, 4.31, 7.09], [-2.9, 5.53, 7.32], [-1.45, 2.72, 7.9], [-2.9, 2.7, 8.92], [-2.9, 5.56, 9.14], [-1.45, 5.52, 10.11], [-2.9, 2.8, 10.8], [-1.45, 3.97, 10.89], [-1.45, 1.45, 11.0], [-2.9, 2.64, 12.74], [0.0, 0.11, 12.87], [-1.45, 1.28, 12.91], [-2.9, 4.16, 13.68], [-1.45, 4.11, 14.66], [-1.45, 1.41, 14.77], [0.0, 6.97, 15.75], [-1.45, 4.23, 16.52], [-2.9, 5.41, 16.56], [0.0, 2.88, 16.69], [-1.45, 4.06, 18.45], [-1.45, 1.53, 18.57], [-2.9, 2.71, 18.62], [-1.45, 5.59, 19.38], [-2.9, 5.54, 20.37], [-2.9, 2.83, 20.47], [-1.45, 2.78, 21.46], [0.0, 5.66, 22.22], [-1.45, 1.23, 22.27], [-1.45, 4.31, 22.39], [-2.9, 5.48, 24.17], [0.0, 2.94, 24.27], [-1.44, 4.13, 24.33], [-2.89, 1.4, 25.11], [-1.45, 1.38, 26.12], [-1.41, 4.22, 26.2], [-0.0, 4.21, 27.25], [-1.45, 1.4, 28.01], [0.04, 2.62, 28.08], [-0.05, 0.07, 28.12], [-7.24, 4.2, 40.97], [-6.53, 9.11, 39.64], [-7.25, 4.2, 37.99], [-6.53, 9.1, 36.48], [-7.26, 4.2, 34.87], [-6.54, 9.11, 33.38], [-7.25, 4.2, 31.7], [-6.43, 8.81, 30.28], [-4.34, 2.8, 40.97], [-3.62, 7.7, 39.64], [-4.35, 2.8, 37.99], [-3.63, 7.7, 36.48], [-4.35, 2.8, 34.88], [-3.62, 7.7, 33.38], [-4.32, 2.8, 31.76], [-3.33, 7.84, 30.31], [-1.44, 1.4, 40.97], [-0.72, 6.3, 39.64], [-1.45, 1.39, 37.99], [-0.72, 6.3, 36.48], [-1.45, 1.39, 34.87], [-0.73, 6.3, 33.4], [-1.45, 1.39, 31.69], [-0.58, 6.08, 30.35], [-10.15, 5.6, 40.97], [2.18, 4.9, 39.64], [-10.16, 5.6, 37.99], [2.18, 4.9, 36.48], [-10.16, 5.59, 34.88], [2.19, 4.9, 33.39], [-10.19, 5.59, 31.76], [2.39, 4.98, 30.31], [-5.79, 7.01, 40.97], [-7.98, 6.3, 39.64], [-5.8, 7.0, 37.99], [-7.98, 6.3, 36.48], [-5.8, 7.0, 34.88], [-7.99, 6.3, 33.38], [-5.8, 7.0, 31.78], [-8.27, 6.17, 30.31], [-2.89, 5.6, 40.97], [-5.07, 4.9, 39.64], [-2.9, 5.6, 37.99], [-5.08, 4.9, 36.48], [-2.9, 5.6, 34.87], [-5.07, 4.89, 33.38], [-2.91, 5.62, 31.7], [-5.18, 5.19, 30.28], [0.01, 4.2, 40.97], [-2.17, 3.5, 39.64], [0.0, 4.2, 37.99], [-2.18, 3.5, 36.48], [0.0, 4.2, 34.9], [-2.19, 3.5, 33.39], [0.0, 4.2, 31.82], [-2.39, 3.41, 30.31], [-8.69, 8.41, 40.97], [0.73, 2.09, 39.64], [-8.7, 8.41, 37.99], [0.73, 2.09, 36.48], [-8.7, 8.4, 34.87], [0.73, 2.1, 33.39], [-8.7, 8.39, 31.7], [0.58, 2.33, 30.34]], "largest_force_eV_per_A": 0.051}, "run_times": ["structure search with the learned potential PET-MAD and D3 (264 atoms): 837 s on 16 vCPUs (AMD EPYC).", "r²SCAN+rVV10 potentials and edges of a bulk crystal in our DFT code (10 atoms): 5 s on 16 vCPUs (Intel Xeon).", "HSE06 band edges of a bulk crystal in our DFT code (10 atoms): 27 s on 16 vCPUs (Intel Xeon).", "r²SCAN+rVV10 relaxation of a slab in our DFT code, 3 runs (64 to 264 atoms): 41 to 1,379 s each on 16 vCPUs (AMD EPYC).", "r²SCAN+rVV10 single point of a slab in our DFT code (264 atoms): 720 s on 60 vCPUs (AMD EPYC).", "r²SCAN+rVV10 single point of a slab in our DFT code, 2 runs (64 to 200 atoms): 31 to 241 s each on 16 vCPUs (AMD EPYC)."]}